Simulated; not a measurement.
{"capacitor": "A film of wurtzite Al₀.₆₇Sc₀.₃₃N (0001), 8 cation planes thick, at the polar bulk's lattice, between Pt(111) electrodes, polarised upwards, with one added N atom in the top electrode", "model": "It's a periodic stack at 0 K, which starts as one domain with abrupt, coherent interfaces, though the search may move their outermost anions. One slab of the electrode joins the film's top to the next image's bottom, which shorts the capacitor. The cell's area is 55.3 Å², each plane has 6 of the film's cations, and the electrodes are strained onto it. The alloy is one ordered arrangement, with the same composition in every layer, and its rarer cations in zigzag chains of neighbours across the film, so its gap can differ from a random alloy's. Unless a change is named, the film starts stoichiometric, in whole bilayers. Polarisation is counted from the flat, layered form's, so it points to the metal-polar face.", "method": "Plane-wave PAW DFT in VASP 6.6.1 at 520 eV, with 3 irreducible k-points, Gaussian smearing of 0.15 eV and no spin. For each face the learned potential PET-MAD proposed structures, from a basin-hopping search of the registry and the outermost atoms' places, at one orientation of the electrode. Where it found several low ones, they were ranked by three DFT steps each, in a film of 6 cation planes whose middle was held as in the bulk. The whole stack's atoms and its third cell vector were then relaxed in r²SCAN+rVV10, with PET-MAD proposing the steps. Every other method is a single point on that structure. In that relaxed stack PET-MAD tried 24 places for the atom. Its lowest was relaxed in r²SCAN+rVV10, as a neutral cell. The defect repeats every 55 Å² (1.8×10¹⁴ cm⁻²), with its nearest image 5.6 Å away. A defect can trade electrons with the electrodes, and a charged one is then a sheet of charge, which can cost more than a dilute one would. The N comes from N₂ at 0 K, with no zero-point energy or correction of the molecule's binding. Where atoms took each other's sites, the defect is given where it ended. The bands' shifts are those of the electrostatic potential at the cations. A barrier is the distance from the Fermi level to the film's band edge, extrapolated to its outermost cations along the straight line of the electrostatic potential at its middle's atoms, whose slope is the field. In a polar (001) fluorite that line is fitted with a tail from each face, which falls to 31% a plane, so its field is the one that the middle would have without the faces' distortions. r²SCAN+rVV10's edges are those of a crystal that repeats the film's middle, on a Γ-centred mesh and without spin–orbit coupling. A layer's offset is null where it lacks a fifth or more of the bulk's anions.", "known_errors": "These energies have no measured values to be checked against. Faces of nearly the same energy can have very different barriers, and the search can miss a lower one. Between HfO₂, Hf₀.₅Zr₀.₅O₂ and ZrO₂ on one electrode, beyond the usual shift between those films, 30% of the barriers differed by over 0.25 eV (14% of their mean), and the worst by 2.5 eV, which can reverse the change on switching. So such a difference may come from the face that was found, and not from the film or electrode.", "numerical_checks": "The relaxation took 4 DFT points, and left a largest force of 0.017 eV/Å. A single point with spin ended with no moment over 0.05 µB.", "the_film's_bulk": {"lattice": "stress-free", "atoms_in_its_cell": 12, "that_cell's_r²SCAN+rVV10_edges_A": [5.636, 5.657, 4.96], "angles_deg": [90.0, 90.0, 119.9], "gaps_eV": {"r²SCAN+rVV10": 3.28, "PBEsol": 2.8, "LDA": 2.75, "RPBE": 2.94, "TASK": 3.93, "HSE06": 4.2}, "the_polar_phase's_r²SCAN+rVV10_polarisation_across_the_film_uC_per_cm2": 106.3, "its_PBEsol_optical_permittivity": 5.7}, "the_electrodes": {"crystal": "fcc Pt", "face": "Pt(111)", "r²SCAN+rVV10_bulk_a_b_c_A": [3.935, 3.935, 3.935], "principal_strains_to_fit_the_film_percent": [1.8, 1.3], "atomic_planes": 5, "atoms_in_its_first_plane": {"Pt": 8}}, "energy_to_make_it_eV": {"r²SCAN+rVV10": 0.69, "PBEsol": 0.65, "LDA": 0.21, "RPBE": 1.54, "the_methods_agree_in_sign": "yes", "PBEsol_on_a_finer_k-mesh": 0.69, "r²SCAN+rVV10_with_spin": 0.71}, "without_the_defect": {"outcome": "It stays polar, with 102% of the bulk's polarisation across its middle.", "r²SCAN+rVV10_barriers_at_the_bottom_and_top_eV": {"for_electrons": [1.89, 2.22], "for_holes": [1.45, 1.12]}, "r²SCAN+rVV10_upward_field_MV_per_cm": 1.9}, "r²SCAN+rVV10_surroundings": {"the_moved_or_added_atom": {"height_above_the_bottom_cation_plane_A": 21.34, "its_nearest_atoms_A": "Pt 1.95; Pt 1.95; Pt 1.95; Pt 1.96", "Bader_charge_e": -0.68, "depth_past_the_electrode's_first_plane_of_metal_A": 1.52}, "electrons_that_the_electrode's_own_atoms_gain_at_the_bottom_and_top_by_Bader": [0.08, -0.68], "cation_planes_from_the_bottom": {"height_A": [0.0, 2.51, 5.0, 7.48, 9.96, 12.44, 14.93, 17.47], "cations'_offset_above_their_layer's_anions_A": [0.44, 0.51, 0.51, 0.51, 0.51, 0.51, 0.52, 0.56], "that_offset_in_the_bulk_A": [0.5, 0.5, 0.5, 0.5, 0.5, 0.5, 0.5, 0.5], "states_at_the_Fermi_level_per_eV_and_cation": [0.019, 0.0025, 0.00031, 8.2e-05, 0.0002, 0.00064, 0.0056, 0.016], "cations'_mean_Bader_charge_e": [2.23, 2.23, 2.23, 2.23, 2.23, 2.23, 2.23, 2.19], "that_offset_without_the_defect_A": [0.44, 0.52, 0.52, 0.51, 0.51, 0.51, 0.51, 0.56], "the_defect's_shift_of_the_bands_against_the_Fermi_level_eV": [-0.02, -0.04, -0.07, -0.08, -0.1, -0.14, -0.21, -0.15]}}, "r²SCAN+rVV10_structure": {"formula": "Sc16N49Al32Pt40", "cell_A": [[5.636, 0.0, 0.0], [0.0, 9.81, 0.0], [1.512, -0.825, 31.548]], "only_these_atoms_are_printed": "those within 4.5 Å of the defect", "atoms_x_y_z_A": "N 2.69 4.92 17.15; Sc 4.86 4.92 17.40; Al 1.89 6.67 17.48; Al 1.89 3.18 17.49; Pt 2.86 4.94 19.39; Pt 4.35 2.43 19.85; Pt 4.37 7.43 19.85; Pt 1.51 2.43 19.86; Pt 1.51 7.43 19.86; Pt 0.08 4.92 19.92; N 2.92 4.96 21.34; Pt 2.93 6.72 22.18; Pt 1.44 4.02 22.20; Pt 4.40 4.03 22.20; Pt 0.11 6.57 22.21; Pt 0.11 1.60 22.23; Pt 1.51 9.04 22.24; Pt 2.93 1.64 22.24; Pt 4.37 9.03 22.25; Pt 1.51 5.73 24.44; Pt 4.32 5.76 24.45; Pt 2.93 3.29 24.48"}, "run_times": ["r²SCAN+rVV10 relaxation of the film's bulk crystal in VASP (12 atoms): 1,844 s on 32 vCPUs (AMD EPYC).", "r²SCAN+rVV10, PBEsol, LDA, RPBE, TASK band edges of the film's bulk crystal in VASP (12 atoms): 82 s on 32 vCPUs (Intel Xeon).", "HSE06 band edges of the film's bulk crystal in VASP (12 atoms): 927 s on 32 vCPUs (AMD EPYC).", "r²SCAN+rVV10 Berry phases and PBEsol optical permittivity of the film's bulk crystal in VASP (12 atoms): 672 s on 32 vCPUs (AMD EPYC).", "r²SCAN+rVV10 relaxation of an electrode's bulk crystal in VASP (4 atoms): 309 s on 16 vCPUs (AMD EPYC).", "r²SCAN+rVV10 relaxation and single points of a molecule in VASP (2 atoms): 178 s on 16 vCPUs (AMD EPYC).", "search for an interface's structure with the learned potential PET-MAD, 2 runs (88 atoms): 387 to 503 s each on 32 vCPUs (AMD EPYC, Intel Xeon).", "first relaxation of a capacitor with the learned potential PET-MAD, 7 runs (112 to 136 atoms): 14 to 24 s each on 8 vCPUs (AMD EPYC).", "r²SCAN+rVV10 relaxation of a capacitor in VASP, with steps from PET-MAD, 8 runs (112 to 137 atoms): 1,285 to 2,567 s each on 32 vCPUs (AMD EPYC, Intel Xeon).", "search for a defect's site with the learned potential PET-MAD (136 atoms): 115 s on 32 vCPUs (AMD EPYC).", "r²SCAN+rVV10 single point of a capacitor in VASP, with Bader charges by critic2, 2 runs (136 to 137 atoms): 1,056 to 1,285 s each on 32 vCPUs (AMD EPYC).", "PBEsol, LDA, RPBE single points of a capacitor in VASP, 2 runs (136 to 137 atoms): 996 to 1,269 s each on 32 vCPUs (AMD EPYC, Intel Xeon).", "PBEsol single point of a capacitor in VASP, 2 runs (136 to 137 atoms): 860 to 1,068 s each on 32 vCPUs (AMD EPYC).", "r²SCAN+rVV10 single point of a capacitor with spin in VASP, 2 runs (136 to 137 atoms): 2,129 to 4,445 s each on 32 vCPUs (Intel Xeon).", "TASK single point of a capacitor in VASP (136 atoms): 928 s on 32 vCPUs (Intel Xeon).", "r²SCAN+rVV10 band edges and Berry phase of a crystal that repeats the film's middle in VASP (12 atoms): 83 s on 32 vCPUs (AMD EPYC)."]}